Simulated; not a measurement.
{"series": "Diffusion of Al along the Σ13 (431)[-111] symmetric tilt boundary of metals", "what_changes": "the host", "about": "These values are gathered from the members' own records, and the series may have further members that aren't given here. A pair of members is compared in the methods that have both. The methods disagree on it if two put it in opposite orders, each by more than any stated margin, and it's otherwise too close to tell if one is within that margin. Signs are counted likewise. A percentage is null where the mean size is within the margin. Agreement between methods doesn't show that they're right.", "quantities": [{"quantity": "activation energy in the easiest direction, in eV", "methods_and_checks": ["r²SCAN forms and saddles in the DFT code, from a learned potential's search, with the other methods as single points on those structures, scaled to their own lattices. They're at 0 K, with one defect in a small periodic cell. Each activation energy counts from the lowest state in its own cell, so a boundary that binds the mover can have a higher one than the crystal and still carry more. H, B, C, N and O were made to travel only as interstitials. This sort missed its lab check, of activation energies in metals. Differences between guests in one metal were off by 0.41 eV, or 148% of their measured size. Differences between metals' self-diffusion were off by 0.50 eV, or 54% of their measured size. Most guests' measurements are of the triple product, which includes segregation, and were compared with the route's top over the guest in the perfect crystal. The median of three of our higher-energy boundaries stood for a polycrystal. Each was taken in its easiest direction, though a real polycrystal needs the harder ones too."], "members": [{"member": "Cu (fcc)", "r²SCAN": 1.41, "PBEsol": 1.53, "RPBE": 1.19}, {"member": "Mo (bcc)", "r²SCAN": 2.54, "PBEsol": 2.51, "RPBE": 2.35}], "agreement": {"margin": 0.05, "all methods": {"on_each_member's_sign": {"agree": 2, "disagree": 0}, "on_each_pair's_order": {"agree": 1, "disagree": 0}}, "PBEsol against r²SCAN": {"on_each_member's_sign": {"agree": 2, "disagree": 0}, "on_each_pair's_order": {"agree": 1, "disagree": 0}, "mean_difference": 0.045, "mean_absolute_difference_as_percent_of_the_mean_size": 3.8, "mean_absolute_difference_in_changes_between_members_as_percent_of_their_mean_size": 13.3}, "RPBE against r²SCAN": {"on_each_member's_sign": {"agree": 2, "disagree": 0}, "on_each_pair's_order": {"agree": 1, "disagree": 0}, "mean_difference": -0.205, "mean_absolute_difference_as_percent_of_the_mean_size": 10.4, "mean_absolute_difference_in_changes_between_members_as_percent_of_their_mean_size": 2.7}}}, {"quantity": "segregation energy of the lowest state, in eV (negative where it's bound)", "methods_and_checks": ["r²SCAN forms and saddles in the DFT code, from a learned potential's search, with the other methods as single points on those structures, scaled to their own lattices. They're at 0 K, with one defect in a small periodic cell. Each activation energy counts from the lowest state in its own cell, so a boundary that binds the mover can have a higher one than the crystal and still carry more. H, B, C, N and O were made to travel only as interstitials. This sort missed its lab check, of activation energies in metals. Differences between guests in one metal were off by 0.41 eV, or 148% of their measured size. Differences between metals' self-diffusion were off by 0.50 eV, or 54% of their measured size. Most guests' measurements are of the triple product, which includes segregation, and were compared with the route's top over the guest in the perfect crystal. The median of three of our higher-energy boundaries stood for a polycrystal. Each was taken in its easiest direction, though a real polycrystal needs the harder ones too."], "members": [{"member": "Cu (fcc)", "r²SCAN": -0.18, "PBEsol": -0.24, "RPBE": -0.11}, {"member": "Mo (bcc)", "r²SCAN": -0.15, "PBEsol": -0.1, "RPBE": -0.11}], "agreement": {"margin": 0.05, "all methods": {"on_each_member's_sign": {"agree": 2, "disagree": 0}, "on_each_pair's_order": {"agree": 0, "disagree": 0, "too_close_to_tell": 1}}, "PBEsol against r²SCAN": {"on_each_member's_sign": {"agree": 2, "disagree": 0}, "on_each_pair's_order": {"agree": 0, "disagree": 0, "too_close_to_tell": 1}, "mean_difference": -0.005, "mean_absolute_difference_as_percent_of_the_mean_size": 33.3, "mean_absolute_difference_in_changes_between_members_as_percent_of_their_mean_size": null}, "RPBE against r²SCAN": {"on_each_member's_sign": {"agree": 2, "disagree": 0}, "on_each_pair's_order": {"agree": 0, "disagree": 0, "too_close_to_tell": 1}, "mean_difference": 0.055, "mean_absolute_difference_as_percent_of_the_mean_size": 33.3, "mean_absolute_difference_in_changes_between_members_as_percent_of_their_mean_size": null}}}, {"quantity": "activation energy in the easiest direction less the perfect crystal's, in eV", "methods_and_checks": ["r²SCAN forms and saddles in the DFT code, from a learned potential's search, with the other methods as single points on those structures, scaled to their own lattices. They're at 0 K, with one defect in a small periodic cell. Each activation energy counts from the lowest state in its own cell, so a boundary that binds the mover can have a higher one than the crystal and still carry more. H, B, C, N and O were made to travel only as interstitials. This sort missed its lab check, of activation energies in metals. Differences between guests in one metal were off by 0.41 eV, or 148% of their measured size. Differences between metals' self-diffusion were off by 0.50 eV, or 54% of their measured size. Most guests' measurements are of the triple product, which includes segregation, and were compared with the route's top over the guest in the perfect crystal. The median of three of our higher-energy boundaries stood for a polycrystal. Each was taken in its easiest direction, though a real polycrystal needs the harder ones too."], "members": [{"member": "Cu (fcc)", "r²SCAN": -0.47, "PBEsol": -0.45, "RPBE": -0.44}, {"member": "Mo (bcc)", "r²SCAN": -1.91, "PBEsol": -1.76, "RPBE": -1.63}], "agreement": {"margin": 0.05, "all methods": {"on_each_member's_sign": {"agree": 2, "disagree": 0}, "on_each_pair's_order": {"agree": 1, "disagree": 0}}, "PBEsol against r²SCAN": {"on_each_member's_sign": {"agree": 2, "disagree": 0}, "on_each_pair's_order": {"agree": 1, "disagree": 0}, "mean_difference": 0.085, "mean_absolute_difference_as_percent_of_the_mean_size": 7.1, "mean_absolute_difference_in_changes_between_members_as_percent_of_their_mean_size": 9.0}, "RPBE against r²SCAN": {"on_each_member's_sign": {"agree": 2, "disagree": 0}, "on_each_pair's_order": {"agree": 1, "disagree": 0}, "mean_difference": 0.155, "mean_absolute_difference_as_percent_of_the_mean_size": 13.0, "mean_absolute_difference_in_changes_between_members_as_percent_of_their_mean_size": 17.4}}}, {"quantity": "activation energy of that mover's dilute flux in the easiest direction less the perfect crystal's, in eV (with the segregation energy counted)", "methods_and_checks": ["r²SCAN forms and saddles in the DFT code, from a learned potential's search, with the other methods as single points on those structures, scaled to their own lattices. They're at 0 K, with one defect in a small periodic cell. Each activation energy counts from the lowest state in its own cell, so a boundary that binds the mover can have a higher one than the crystal and still carry more. H, B, C, N and O were made to travel only as interstitials. This sort missed its lab check, of activation energies in metals. Differences between guests in one metal were off by 0.41 eV, or 148% of their measured size. Differences between metals' self-diffusion were off by 0.50 eV, or 54% of their measured size. Most guests' measurements are of the triple product, which includes segregation, and were compared with the route's top over the guest in the perfect crystal. The median of three of our higher-energy boundaries stood for a polycrystal. Each was taken in its easiest direction, though a real polycrystal needs the harder ones too."], "members": [{"member": "Cu (fcc)", "r²SCAN": -0.65, "PBEsol": -0.69, "RPBE": -0.55}, {"member": "Mo (bcc)", "r²SCAN": -2.06, "PBEsol": -1.86, "RPBE": -1.74}], "agreement": {"margin": 0.05, "all methods": {"on_each_member's_sign": {"agree": 2, "disagree": 0}, "on_each_pair's_order": {"agree": 1, "disagree": 0}}, "PBEsol against r²SCAN": {"on_each_member's_sign": {"agree": 2, "disagree": 0}, "on_each_pair's_order": {"agree": 1, "disagree": 0}, "mean_difference": 0.08, "mean_absolute_difference_as_percent_of_the_mean_size": 8.9, "mean_absolute_difference_in_changes_between_members_as_percent_of_their_mean_size": 17.0}, "RPBE against r²SCAN": {"on_each_member's_sign": {"agree": 2, "disagree": 0}, "on_each_pair's_order": {"agree": 1, "disagree": 0}, "mean_difference": 0.21, "mean_absolute_difference_as_percent_of_the_mean_size": 15.5, "mean_absolute_difference_in_changes_between_members_as_percent_of_their_mean_size": 15.6}}}]}